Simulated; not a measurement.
{"formula": "Y2AgP2O", "space_group": "C2/m", "property": "orbital make-up of the electronic states", "method": {"name": "r²SCAN, with Löwdin's projections of the states", "program": "our DFT code", "known_error": "In our tests on 61 crystals, our DFT code and VASP agreed within 0.05 eV on a centre and 1 point on a share nine times in ten, but another choice of orbitals often changes a share by 10 to 60% of itself, and typically moves a centre by 0.1 eV, or by 0.3 for an early metal's d and 0.7 for a metal's p."}, "notes": ["Our DFT code projects the states on free atoms' orbitals, made orthogonal by Löwdin's method, and our own script averages over energy, so counts and shares are approximate.", "A shell's centre is the mean energy of the middle 80% of its filled states, over all its element's atoms, and its marks are the means around their 10% and 90% points. Its count includes its share of the bonds, so a formally empty shell has one too.", "What a shell has below the lowest energy that is counted, as in the 2s bands of N, O and F, is left out, so its count can be short.", "Energies are from the valence-band top, and states are counted down to −12 eV. A shell may have gaps between its marks, so its centre is a mean and needn't be a level. Weight in a distant band can pull a mark far out, and the centre too.", "The shares of the highest filled and the lowest empty state are means over any states that are degenerate with them. Those within 0.3 eV can differ, since a flatter band nearby can outweigh that state.", "The rest of the states lies in shells that aren't named, such as most elements' outer s, or in no orbital, as between the atoms. Most metals' empty p shells aren't projected on, so their neighbours' counts and shares take in part of that weight.", "The d shell of Y is wide enough to take in part of the neighbours' states, so its weight in the filled states can be too high.", "The remaining notes are on the crystal's structure and ground state.", "r²SCAN puts Cu's and Ag's filled d levels too high, so such a compound's gap is typically 0.6 to 1.1 eV too narrow, and can close."], "caution": "The crystal's structure or ground state is in some doubt; see the notes after the results.", "values": {"filled_shells": {"Y 4d": {"electrons_per_atom": 1.7, "centre_eV": -3.95, "lower_mark_eV": -7.9, "upper_mark_eV": -1.3}, "Ag 4d": {"electrons_per_atom": 9.7, "centre_eV": -5.4, "lower_mark_eV": -6.2, "upper_mark_eV": -3.6}, "P 3p": {"electrons_per_atom": 3.9, "centre_eV": -3.21, "lower_mark_eV": -6.0, "upper_mark_eV": -1.0}, "O 2p": {"electrons_per_atom": 4.9, "centre_eV": -4.94, "lower_mark_eV": -5.9, "upper_mark_eV": -3.8}}, "shares_within_0.3_eV_of_the_valence_band_top_percent": {"P 3p": 69, "Y 4d": 15, "Ag 4d": 10, "O 2p": 1, "the rest": 4}, "shares_within_0.3_eV_of_the_conduction_band_bottom_percent": {"Y 4d": 70, "P 3p": 15, "Ag 4d": 2, "O 2p": 1, "the rest": 12}, "shares_of_the_highest_filled_state_percent": {"P 3p": 74, "Ag 4d": 11, "Y 4d": 11, "the rest": 4}, "shares_of_the_lowest_empty_state_percent": {"Y 4d": 80, "P 3p": 7, "O 2p": 2, "Ag 4d": 1, "the rest": 11}}, "structure": {"cell": {"a": 14.785, "b": 4.062, "c": 10.634, "beta": 135.46}, "sites": [["Y", "4i", 0.124, 0, 0.3079], ["Y", "4i", 0.1809, 0, 0.7024], ["Ag", "4i", 0.3574, 0, 0.1042], ["P", "4i", 0.1432, 0, 0.0467], ["P", "4i", 0.4653, 0, 0.5651], ["O", "4i", 0.2863, 0, 0.6257]], "relaxed_in": "r²SCAN", "starting_structure": "a guess, made by putting other elements into a structure that a learned potential had relaxed, and scaling its cell"}, "ground_state": {"method": "r²SCAN", "program": "our DFT code", "energy_above_hull_meV_per_atom": 92, "magnetic_order": "none"}, "notes_on_the_results": {"notes": ["The remaining notes are on the crystal's structure and ground state.", "The crystal's relaxation moved far from the starting structure."]}, "run_times": {"this_property": ["Our DFT code, r²SCAN single point with density of states (12 atoms, 8×8×8 k-mesh, 15×15×15 k-mesh for the density of states): 82 s on 16 vCPUs (AMD EPYC)."]}}